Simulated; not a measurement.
{"material": "P2₁/m MoTe₂(001) on P6₃/mmc InGaO₃(10-12)", "family": "metals on semiconductors and insulators", "design": {"substrate": "InGaO3", "film": "MoTe2 P2_1/m", "fit": 1}, "method": "One abrupt interface between two stoichiometric slabs in vacuum, at 0 K, with the film strained to the substrate. Indices are on the axes of each space group's standard setting. Each crystal was relaxed beforehand in r²SCAN+rVV10 in VASP. The learned potential PET-MAD ranked its faces and endings, and with D3 chose the arrangement, and but for magnetic metals and some other magnets set the film's thinning and inner displacements and each slab's far face, which DFT holds as they are. r²SCAN+rVV10 in our DFT code (PAW, 480 eV, dipole correction) relaxed up to 6 Å on each side of the interface, and the same atoms of each slab alone, for up to three pairs of endings. The values are those of the pair with the highest work of separation less the cost of its two cuts, which is the potential's less what the bare slabs gain in DFT. Band edges are those of the unstrained bulk crystals in HSE06, plus any spin–orbit shift from r²SCAN in VASP, lined up by the atoms' potentials in each slab's middle, and followed to the interface along any field there.", "check_against_measurements": {"summary": "The barriers were compared with published measurements on 249 pairs, whatever face was measured and with a pair's two barriers related by its measured gap, and were 0.45 eV off for electrons and 0.53 for holes (root mean square), with the largest misses on wide gaps. Their differences between two substrates under one metal beat predicting none, though for electrons only narrowly without the gaps of over 5 eV, but those between two metals on one substrate didn't: they were 0.44 eV off against 0.38, though 70% of those measured at 0.2 eV or more had the right sign. The works were compared with those of 62 pairs, mostly from liquid drops on ceramics or glass and then raised by 28% (the median by which the solid metals' calculated surface energies exceed their liquids' measured surface tensions), and were 0.76 J/m² too high on average, most of all on nitrides, SiC and diamond, and their differences were worse than predicting none (1.04 against 0.54 J/m²). The dipole is unchecked. Where two metals' barriers were calculated to differ by 0.65 eV or more, the measured difference was typically a third of that, so a ranking of metals is the calculation's, and may not hold in real contacts. The 25 electron barriers that were calculated at 0.6 eV or less, with 1.5 eV or more for holes, were 0.5 eV too low on average. About a fifth of the library was added after this comparison: most of its magnets, ordered alloys and semimetals, every crystal of over 24 atoms, and those with Pr, Nd or a noble gas. Eleven electron barriers with those metals, seven of them Cr's, were then 0.77 eV off, or 0.43 without Cr on BN, which was 2.2 eV too low. Three more were stopped unfinished.", "properties": {"electron barrier": {"bar": "missed, with an error in a change of substrate of 0.63 eV, against a bar of 0.40 and 1.31 for predicting no change", "least_change_taken_as_resolved": "0.65 eV"}, "hole barrier": {"bar": "missed, with an error in a change of substrate of 0.80 eV, against a bar of 0.40 and 1.71 for predicting no change", "least_change_taken_as_resolved": "0.8 eV"}}, "failed": {"a barrier's change between two metals on one substrate": "an error of 0.44 eV, against a bar of 0.40 and 0.38 for predicting no change", "work of separation": "an error in a change of 1.04 J/m², against a bar of 0.45 and 0.54 for predicting no change"}}, "known_limit": "Against measurements of liquid metals on crystals with a gap, this method's works of separation did worse than predicting no change. They are those of ideal, clean faces, and can be many times the measured ones, above all on diamond, SiC and nitrides.", "warnings": ["Nothing tests how far the two crystals would react in time, or whether this interface could be grown. Other faces, endings or oxygen contents can give very different values."], "caution": "Some of these results are doubtful; see the notes after them.", "substrate": {"formula": "InGaO3", "space_group": "P6_3/mmc", "lattice_lengths_A": [3.322, 3.322, 12.027], "face": "(10-12)", "cells_in_the_ending": 1, "outer_planes_before_relaxing": "O₂, GaO at 0.9 Å, In₂ at 1.3 Å, GaO at 1.7 Å (the cut goes through a plane of O₄, and leaves it partly filled, with O₂)", "on_the_relaxed_bare_face": "each element's outermost atom lies at a depth of 0.0 Å for O, 0.9 Å for Ga and 1.0 Å for In", "hse06_gap_eV": 3.3, "r2scan_rvv10_gap_without_spin_orbit_coupling_eV": 2.19, "spin_orbit_coupling_included": true, "bare_ionisation_energy_eV": 9.22, "bare_electron_affinity_eV": 5.92}, "film": {"formula": "MoTe2", "space_group": "P2_1/m", "lattice_lengths_A": [6.331, 3.497, 14.167], "face": "(001)", "cells_in_the_ending": 1, "outer_planes_before_relaxing": "Te, Te at 0.6 Å, Mo₂ at 2.1 Å", "on_the_relaxed_bare_face": "each element's outermost atom lies at a depth of 0.0 Å for Te and 2.0 Å for Mo", "note": "The lattice lengths are the unstrained crystal's, and the bare levels the strained film's.", "bare_work_function_eV": 4.7}, "fit": "4 cells of MoTe₂(001) on 2 of InGaO₃(10-12), with [100] along [1-210], in 88.6 Å² and 188 atoms; the film is strained by +4.9% and −4.7% in the plane and +0.5% along its normal", "values": {"electron_barrier_eV": -0.12, "hole_barrier_eV": 3.41, "work_of_separation_J_per_m2": 0.45, "shortest_distance_across_A": 2.94, "interface_dipole_eV": -1.11}, "standard_errors": {"electron_barrier_eV": 0.2, "hole_barrier_eV": 0.2, "interface_dipole_eV": 0.2, "shortest_distance_across_A": 0.01}, "definitions": {"electron_barrier_eV": "The substrate's conduction edge less the Fermi level.", "hole_barrier_eV": "The Fermi level less the substrate's valence edge.", "work_of_separation_J_per_m2": "The energy to part the interface into two relaxed slabs, with the film still strained.", "shortest_distance_across_A": "The shortest distance between an atom of the substrate and one of the film.", "interface_dipole_eV": "How far joining raises the film's levels against the substrate's, from where a common vacuum level puts them.", "standard_errors": "Rough allowances for tied endings, a field in a slab, charge in r²SCAN's bands or a semimetal's gap on the k-mesh. They aren't statistical, and leave out the method's own error."}, "search": ["the learned potential PET-MAD, with D3's dispersion, relaxed 32 placings of 2 pairs of endings, and has a work of separation of 0.50 J/m² for this one", "InGaO₃ ends, before relaxing and in one cell of its face, in O₂, GaO at 0.9 Å, In₂ at 1.3 Å, GaO at 1.7 Å (the cut goes through a plane of O₄, and leaves it partly filled, with O₂)", "MoTe₂ ends, before relaxing and in one cell of its face, in Te, Te at 0.6 Å, Mo₂ at 2.1 Å"], "other_endings": ["in the same DFT with MoTe₂ ending in another arrangement of the same planes, which ranks 0.00 J/m² behind: electron barrier −0.11 eV, hole barrier 3.41 eV, dipole −1.10 eV and work of separation 0.45 J/m², with a bare work function of 4.71 eV for MoTe₂ and Te–O nearest across (its joined cell's furthest atom, of O, moved 0.59 Å; less sure, for charge in r²SCAN's own bands, a negative barrier and states deep in a bare slab's gap)", "another pair of endings ties with the first, in this ranking or in the potential's alone, so its values could have come first"], "bonding": "shortest distance across 2.94 Å (Te–O, the film's atom first); contacts within 1.17 times their covalent radii and 0.7 Å of both atoms' shortest: none", "structure": {"cell_A": [[6.643, 0.0, 0.0], [0.0, 13.332, 0.0], [0.0, 0.0, 44.8]], "symbols": "O O Ga O In In O Ga O O O O Ga O In In O Ga O O O O Ga O In In O Ga O O O O Ga O In In O Ga O O O O Ga O In In O Ga O O O O Ga O In In O Ga O O O O Ga O In In O Ga O O O O Ga O In In O Ga O O O O Ga O In In O Ga O O O O Ga O In In O Ga O O O O Ga O In In O Ga O O O O Ga O In In O Ga O O O O Ga O In In O Ga O O O O Ga O In In O Ga O O Te Te Mo Mo Te Te Te Te Mo Mo Te Te Te Te Mo Mo Te Te Te Te Mo Mo Te Te Te Te Mo Mo Te Te Te Te Mo Mo Te Te Te Te Mo Mo Te Te Te Te Mo Mo Te Te", "substrate_atoms": 140, "positions_from_the_learned_potential_A": [[1.64, 6.36, 6.74], [1.66, 2.35, 7.03], [0.0, 2.12, 7.69], [6.64, 10.96, 7.51], [6.63, 5.93, 7.78], [1.66, 12.19, 8.17], [6.64, 0.28, 8.34], [0.0, 9.48, 8.63], [6.64, 7.76, 9.21], [0.0, 3.12, 9.33], [1.66, 10.02, 9.39], [1.67, 5.36, 9.31], [1.66, 3.62, 10.13], [1.66, 12.45, 10.31], [1.66, 7.05, 10.58], [0.0, 0.51, 10.61], [1.66, 1.82, 11.02], [1.66, 10.68, 11.17], [1.66, 8.87, 11.86], [1.66, 4.42, 11.9], [0.0, 11.05, 11.96], [3.32, 6.61, 11.9], [3.32, 4.83, 12.77], [0.0, 0.34, 12.79], [0.0, 8.37, 13.2], [1.66, 1.7, 13.2], [3.32, 3.06, 13.62], [0.0, 11.91, 13.64], [0.0, 10.14, 14.48], [0.0, 5.65, 14.5], [1.66, 12.32, 14.5], [1.66, 7.83, 14.52], [1.66, 6.07, 15.37], [1.66, 1.58, 15.39], [1.66, 9.61, 15.8], [0.0, 2.94, 15.8], [1.66, 4.3, 16.21], [1.66, 13.15, 16.23], [1.66, 11.38, 17.08], [1.66, 6.9, 17.1], [0.0, 0.23, 17.1], [3.32, 9.07, 17.12], [3.32, 7.31, 17.96], [0.0, 2.82, 17.98], [0.0, 10.85, 18.39], [1.66, 4.18, 18.39], [3.32, 5.55, 18.81], [0.0, 1.06, 18.83], [0.0, 12.61, 19.72], [0.0, 8.15, 19.66], [1.66, 1.46, 19.71], [1.66, 10.35, 19.75], [1.67, 8.55, 20.43], [1.65, 4.07, 20.63], [1.66, 12.15, 21.01], [6.64, 5.44, 20.97], [1.67, 6.79, 21.32], [1.66, 2.28, 21.45], [1.67, 0.52, 22.27], [1.69, 9.25, 22.21], [6.64, 2.68, 22.34], [3.33, 11.51, 22.5], [3.33, 9.76, 23.0], [0.0, 5.6, 23.25], [6.64, 0.1, 23.71], [1.68, 7.02, 23.46], [3.34, 8.26, 24.11], [6.63, 3.79, 23.89], [1.64, 3.53, 24.61], [1.63, 13.15, 24.92], [4.96, 6.36, 6.74], [4.99, 2.35, 7.03], [3.32, 2.12, 7.69], [3.32, 10.96, 7.51], [3.31, 5.93, 7.78], [4.98, 12.19, 8.17], [3.32, 0.28, 8.34], [3.32, 9.48, 8.63], [3.32, 7.76, 9.21], [3.32, 3.12, 9.33], [4.98, 10.02, 9.39], [4.99, 5.36, 9.31], [4.98, 3.62, 10.13], [4.98, 12.45, 10.31], [4.98, 7.05, 10.58], [3.32, 0.51, 10.61], [4.98, 1.82, 11.02], [4.98, 10.68, 11.17], [4.98, 8.87, 11.86], [4.98, 4.42, 11.9], [3.32, 11.05, 11.96], [6.64, 6.61, 11.9], [6.64, 4.83, 12.77], [3.32, 0.34, 12.79], [3.32, 8.37, 13.2], [4.98, 1.7, 13.2], [6.64, 3.06, 13.62], [3.32, 11.91, 13.64], [3.32, 10.14, 14.48], [3.32, 5.65, 14.5], [4.98, 12.32, 14.5], [4.98, 7.83, 14.52], [4.98, 6.07, 15.37], [4.98, 1.58, 15.39], [4.98, 9.61, 15.8], [3.32, 2.94, 15.8], [4.98, 4.3, 16.21], [4.98, 13.15, 16.23], [4.98, 11.38, 17.08], [4.98, 6.9, 17.1], [3.32, 0.23, 17.1], [6.64, 9.07, 17.12], [6.64, 7.31, 17.96], [3.32, 2.82, 17.98], [3.32, 10.85, 18.39], [4.98, 4.18, 18.39], [6.64, 5.55, 18.81], [3.32, 1.06, 18.83], [3.32, 12.61, 19.72], [3.32, 8.16, 19.65], [4.98, 1.46, 19.71], [4.98, 10.35, 19.75], [4.98, 8.55, 20.44], [4.99, 4.07, 20.62], [4.98, 12.16, 21.01], [3.32, 5.42, 20.97], [4.97, 6.79, 21.32], [4.97, 2.28, 21.46], [4.97, 0.51, 22.27], [4.98, 9.24, 22.21], [3.31, 2.71, 22.33], [0.0, 11.51, 22.47], [0.01, 9.76, 22.94], [3.33, 5.59, 23.27], [3.31, 0.06, 23.76], [4.99, 7.03, 23.46], [0.02, 8.25, 24.02], [3.31, 3.78, 23.92], [4.97, 3.52, 24.6], [4.98, 13.21, 24.94], [2.25, 11.75, 38.06], [5.56, 0.09, 37.49], [3.0, 0.08, 36.1], [0.59, 11.75, 35.93], [4.67, 11.75, 34.57], [1.34, 0.08, 33.97], [5.43, 0.08, 31.08], [2.14, 11.74, 30.48], [4.71, 11.73, 29.11], [0.45, 0.04, 28.94], [3.04, 0.06, 27.59], [6.37, 11.72, 26.97], [2.25, 8.42, 38.06], [5.56, 10.08, 37.49], [3.0, 10.08, 36.1], [0.59, 8.42, 35.93], [4.67, 8.42, 34.57], [1.34, 10.08, 33.97], [5.43, 10.1, 31.12], [2.13, 8.43, 30.53], [4.69, 8.43, 29.16], [0.47, 10.08, 28.99], [3.03, 10.07, 27.54], [6.34, 8.42, 27.06], [2.25, 5.08, 38.06], [5.56, 6.75, 37.49], [3.0, 6.75, 36.1], [0.59, 5.08, 35.93], [4.67, 5.08, 34.57], [1.34, 6.75, 33.97], [5.42, 6.75, 31.13], [2.14, 5.08, 30.51], [4.7, 5.09, 29.14], [0.46, 6.76, 29.01], [3.02, 6.76, 27.6], [6.37, 5.11, 27.03], [2.25, 1.75, 38.06], [5.56, 3.42, 37.49], [3.0, 3.42, 36.1], [0.59, 1.75, 35.93], [4.67, 1.75, 34.57], [1.34, 3.41, 33.97], [5.42, 3.4, 31.09], [2.13, 1.73, 30.45], [4.72, 1.74, 29.1], [0.47, 3.42, 28.97], [3.04, 3.42, 27.59], [6.39, 1.74, 27.0]], "relaxed_positions_A": [[1.64, 6.36, 6.74], [1.66, 2.35, 7.03], [0.0, 2.12, 7.69], [6.64, 10.96, 7.51], [6.63, 5.93, 7.78], [1.66, 12.19, 8.17], [6.64, 0.28, 8.34], [0.0, 9.48, 8.63], [6.64, 7.76, 9.21], [0.0, 3.12, 9.33], [1.66, 10.02, 9.39], [1.67, 5.36, 9.31], [1.66, 3.62, 10.13], [1.66, 12.45, 10.31], [1.66, 7.05, 10.58], [0.0, 0.51, 10.61], [1.66, 1.82, 11.02], [1.66, 10.68, 11.17], [1.66, 8.87, 11.86], [1.66, 4.42, 11.9], [0.0, 11.05, 11.96], [3.32, 6.61, 11.9], [3.32, 4.83, 12.77], [0.0, 0.34, 12.79], [0.0, 8.37, 13.2], [1.66, 1.7, 13.2], [3.32, 3.06, 13.62], [0.0, 11.91, 13.64], [0.0, 10.14, 14.48], [0.0, 5.65, 14.5], [1.66, 12.32, 14.5], [1.66, 7.83, 14.52], [1.66, 6.07, 15.37], [1.66, 1.58, 15.39], [1.66, 9.61, 15.8], [0.0, 2.94, 15.8], [1.66, 4.3, 16.21], [1.66, 13.15, 16.23], [1.66, 11.38, 17.08], [1.66, 6.9, 17.1], [0.0, 0.23, 17.1], [3.32, 9.07, 17.12], [3.32, 7.31, 17.96], [0.0, 2.82, 17.98], [0.0, 10.85, 18.39], [1.66, 4.18, 18.39], [3.32, 5.55, 18.81], [0.0, 1.06, 18.83], [0.0, 12.61, 19.7], [0.0, 8.15, 19.65], [1.66, 1.48, 19.68], [1.66, 10.33, 19.72], [1.67, 8.53, 20.44], [1.65, 4.06, 20.6], [1.67, 12.13, 21.03], [6.64, 5.42, 20.99], [1.67, 6.78, 21.33], [1.67, 2.27, 21.46], [1.68, 0.52, 22.24], [1.68, 9.28, 22.17], [6.64, 2.68, 22.29], [3.33, 11.5, 22.46], [3.33, 9.74, 22.98], [-0.0, 5.55, 23.25], [6.65, 0.06, 23.71], [1.68, 6.97, 23.5], [3.33, 8.24, 24.06], [6.63, 3.74, 23.89], [1.64, 3.46, 24.56], [1.64, 13.03, 24.86], [4.96, 6.36, 6.74], [4.99, 2.35, 7.03], [3.32, 2.12, 7.69], [3.32, 10.96, 7.51], [3.31, 5.93, 7.78], [4.98, 12.19, 8.17], [3.32, 0.28, 8.34], [3.32, 9.48, 8.63], [3.32, 7.76, 9.21], [3.32, 3.12, 9.33], [4.98, 10.02, 9.39], [4.99, 5.36, 9.31], [4.98, 3.62, 10.13], [4.98, 12.45, 10.31], [4.98, 7.05, 10.58], [3.32, 0.51, 10.61], [4.98, 1.82, 11.02], [4.98, 10.68, 11.17], [4.98, 8.87, 11.86], [4.98, 4.42, 11.9], [3.32, 11.05, 11.96], [6.64, 6.61, 11.9], [6.64, 4.83, 12.77], [3.32, 0.34, 12.79], [3.32, 8.37, 13.2], [4.98, 1.7, 13.2], [6.64, 3.06, 13.62], [3.32, 11.91, 13.64], [3.32, 10.14, 14.48], [3.32, 5.65, 14.5], [4.98, 12.32, 14.5], [4.98, 7.83, 14.52], [4.98, 6.07, 15.37], [4.98, 1.58, 15.39], [4.98, 9.61, 15.8], [3.32, 2.94, 15.8], [4.98, 4.3, 16.21], [4.98, 13.15, 16.23], [4.98, 11.38, 17.08], [4.98, 6.9, 17.1], [3.32, 0.23, 17.1], [6.64, 9.07, 17.12], [6.64, 7.31, 17.96], [3.32, 2.82, 17.98], [3.32, 10.85, 18.39], [4.98, 4.18, 18.39], [6.64, 5.55, 18.81], [3.32, 1.06, 18.83], [3.32, 12.61, 19.7], [3.32, 8.16, 19.64], [4.98, 1.47, 19.68], [4.98, 10.33, 19.72], [4.98, 8.53, 20.44], [4.99, 4.06, 20.6], [4.98, 12.13, 21.02], [3.32, 5.39, 21.0], [4.97, 6.78, 21.33], [4.97, 2.26, 21.46], [4.97, 0.51, 22.24], [4.98, 9.27, 22.18], [3.32, 2.73, 22.29], [-0.0, 11.49, 22.43], [0.01, 9.74, 22.93], [3.33, 5.55, 23.28], [3.32, 0.02, 23.78], [4.98, 6.98, 23.5], [0.02, 8.22, 24.0], [3.32, 3.74, 23.93], [4.98, 3.46, 24.58], [5.01, 13.19, 24.91], [2.26, 11.75, 38.22], [5.58, 0.08, 37.65], [3.02, 0.08, 36.26], [0.6, 11.75, 36.09], [4.68, 11.75, 34.72], [1.35, 0.08, 34.13], [5.4, 0.09, 31.12], [2.14, 11.77, 30.57], [4.67, 11.75, 29.15], [0.47, 0.08, 29.0], [3.0, 0.09, 27.6], [6.38, 11.73, 27.05], [2.26, 8.41, 38.22], [5.58, 10.08, 37.65], [3.02, 10.08, 36.26], [0.6, 8.41, 36.09], [4.68, 8.42, 34.72], [1.35, 10.08, 34.13], [5.38, 10.09, 31.14], [2.14, 8.42, 30.58], [4.66, 8.42, 29.17], [0.48, 10.08, 29.06], [3.01, 10.1, 27.6], [6.39, 8.43, 27.11], [2.26, 5.08, 38.22], [5.58, 6.75, 37.65], [3.02, 6.75, 36.26], [0.6, 5.08, 36.09], [4.68, 5.08, 34.72], [1.35, 6.74, 34.13], [5.39, 6.75, 31.13], [2.14, 5.07, 30.56], [4.67, 5.09, 29.14], [0.49, 6.76, 29.06], [3.01, 6.75, 27.6], [6.4, 5.11, 27.07], [2.26, 1.75, 38.22], [5.58, 3.42, 37.65], [3.02, 3.41, 36.26], [0.6, 1.75, 36.09], [4.68, 1.75, 34.72], [1.35, 3.41, 34.13], [5.4, 3.42, 31.11], [2.14, 1.75, 30.55], [4.67, 1.75, 29.14], [0.48, 3.43, 29.01], [3.02, 3.41, 27.6], [6.39, 1.74, 27.04]], "largest_force_eV_per_A": 0.054}, "notes_on_the_results": {"warnings": ["Alone, the slab of InGaO₃ has states deep in its gap, as a face that isn't fully reconstructed does. Its bare levels, the dipole and the work may therefore be far from a real surface's, and so may the line-up where the crystals hardly bond.", "The Fermi level has reached r²SCAN's own conduction band, whose carriers hold it back, so the barriers are less sure. The edges are read just behind the relaxed atoms.", "A negative barrier's size isn't reliable, since the edges were corrected after the charge had settled, and the k-mesh misses the band's extremum. It means that there is little or no barrier, and that the other is about the gap.", "MoTe₂ has few states at its Fermi level, which its faces, strain or doping can therefore move, and it's calculated without spin–orbit coupling."]}, "run_times": ["structure search with the learned potential PET-MAD and D3 (188 atoms): 501 s on 16 vCPUs (AMD EPYC).", "r²SCAN+rVV10 potentials and edges of a bulk crystal in our DFT code (10 atoms): 6 s on 16 vCPUs (AMD EPYC).", "HSE06 band edges of a bulk crystal in our DFT code (10 atoms): 8 s on 16 vCPUs (AMD EPYC).", "r²SCAN+rVV10 relaxation of a slab in our DFT code, 5 runs (48 to 188 atoms): 209 to 2,092 s each on 16 vCPUs (Intel Xeon).", "r²SCAN+rVV10 single point of a slab in our DFT code, 3 runs (140 to 188 atoms): 230 to 1,004 s each on 60 vCPUs (Intel Xeon).", "r²SCAN+rVV10 single point of a slab in our DFT code, 2 runs (48 atoms): 128 to 170 s each on 16 vCPUs (Intel Xeon)."]}